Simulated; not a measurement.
{"formula": "TlP2", "space_group": "P2_1/c", "property": "electric field gradients and quadrupole couplings", "method": {"name": "r²SCAN+rVV10", "program": "dft", "known_error": "In our tests on 74 crystals, 83 quadrupole couplings of various elements lay typically 10% from the measured ones, and within 25% four times in five, though small ones can be far off."}, "notes": ["The gradients are for atoms at rest. Vzz is the tensor's principal value of largest size. A site's number counts its element's sites in the structure's order.", "Spin–orbit coupling is left out, which can move the gradients at and beside Tl. In our tests it moved some heavy elements' by next to nothing, and Bi's in Bi₂Se₃ by over half.", "We haven't compared a gradient at Tl with measurement, so the known error doesn't cover it."], "caution": "Some of these results are doubtful; see the notes after them.", "values": {"sites": {"Tl": {"Vzz_1e21_V_per_m2": -18.9, "asymmetry": 0.25}, "P1": {"Vzz_1e21_V_per_m2": -8.59, "asymmetry": 0.83, "Vzz_axis": "at 89° to its shortest bond (to P)"}, "P2": {"Vzz_1e21_V_per_m2": -7.66, "asymmetry": 0.11, "Vzz_axis": "at 66° to its shortest bond (to P)"}}}, "structure": {"cell": {"a": 8.319, "b": 5.13, "c": 7.547, "beta": 109.22}, "sites": [["Tl", "4e", 0.1401, 0.0592, 0.3392], ["P", "4e", 0.3369, 0.7269, 0.1713], ["P", "4e", 0.4355, 0.0973, 0.8635]], "relaxed_in": "r²SCAN+rVV10", "starting_structure": "a guess, made by putting other elements into another crystal's structure, and relaxing or resizing it with learned potentials"}, "ground_state": {"method": "r²SCAN+rVV10", "program": "dft", "energy_above_hull_meV_per_atom": 7, "magnetic_order": "none"}, "notes_on_the_results": {"notes": ["By Löwdin's projections, P1's p orbital along the axis of Vzz holds 1.43 electrons, and the two across it 1.03 each on average; P2's p orbital along the axis of Vzz holds 1.33 electrons, and the two across it 0.98 each on average. These counts move charge from anions to cations, so they compare only between sites with like neighbours, and to about 0.03 electron. In our tests such counts followed large changes of a gradient, but not always those of about 10%.", "Where the asymmetry is near 1, Vzz's sign and axis say little.", "The remaining notes are on the crystal's structure and ground state.", "The crystal's strongest bonds, judged by their lengths, formed layers before its relaxation, and now form a three-dimensional network.", "The crystal lies 7 meV per atom above another structure of this formula, one built by analogy with a form of AgP₂, in space group P2_1/c too, with much the same sites.", "In r²SCAN+rVV10, a gap as narrow as this crystal's is often half the real one, or less."]}, "run_times": {"this_property": ["r²SCAN+rVV10 single point with electric field gradients (12 atoms, 140 k-points): 9 s on 16 vCPUs (Intel Xeon).", "r²SCAN+rVV10 single point (12 atoms, 140 k-points): 8 s on 16 vCPUs (Intel Xeon).", "Together these used 4.5 vCPU-minutes."]}}